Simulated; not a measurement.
{"material": "amorphous Si₁₃Ga₅Se₅₉Te₂₃", "family": "chalcogenide glasses", "design": {"Ge": 0, "As": 0, "Sb": 0, "Si": 13, "Ga": 5, "chalcogens": {"Se": 72, "Te": 28}}, "nominal_atomic_percent": {"Si": 13, "Ga": 5, "Se": 59.04, "Te": 22.96}, "method": "One small cell of this glass, which a learned potential quenched from the melt. r²SCAN-D3 in the DFT code relaxed the atoms without spin, in a cell whose volume the potential had set, and HSE06 was run on the result. A gap lies between a cell's highest filled and lowest empty levels at Γ. The gap without tail states leaves about four orbitals per hundred atoms out of each band. The formation energy is from the elements' crystals, with no correction. The quench is many orders of magnitude faster than any real melt's, and the glass has no hydrogen or pores, so a deposited film may be denser or lighter. This composition may crystallise or unmix when it is really melted. In tests r²SCAN-D3 lowered the potential's resting cells by 20 to 75 meV/atom, so the potential's structures are approximate.", "check_against_measurements": "None of these values has been checked against measurements.", "atoms_in_the_cell": {"Ga": 4, "Se": 46, "Si": 10, "Te": 18}, "shows_crystalline_order": false, "formation_energy_ev_per_atom": -0.159, "r2scan_gap_ev": 0.203, "r2scan_gap_without_tail_states_ev": 1.304, "hse06_gap_ev": 0.309, "hse06_gap_without_tail_states_ev": 1.761, "relaxation": {"converged": true, "steps": 20, "energy_change_ev": -2.223, "largest_force_left_ev_per_angstrom": 0.02}, "structure_from_the_learned_potential": {"cubic_cell_side_angstrom": 13.641, "positions_angstrom": {"Ga": [[2.986, 10.327, 3.607], [2.057, 7.359, 13.139], [2.404, 6.316, 9.696], [4.635, 3.718, 11.491]], "Se": [[4.4, 10.165, 1.71], [11.443, 0.307, 12.886], [10.079, 10.208, 0.853], [2.046, 1.651, 2.339], [4.286, 10.412, 5.649], [4.503, 5.149, 9.564], [10.644, 11.195, 10.662], [1.857, 0.566, 10.873], [11.378, 3.902, 11.014], [0.466, 8.846, 0.524], [3.163, 6.333, 1.625], [2.966, 3.306, 13.164], [11.669, 2.473, 2.481], [7.474, 11.866, 2.959], [4.195, 6.714, 6.425], [5.624, 1.784, 10.47], [2.841, 8.675, 9.51], [0.848, 5.467, 7.988], [8.966, 1.859, 4.081], [1.176, 11.916, 3.55], [9.951, 4.511, 7.07], [1.484, 9.171, 7.632], [5.151, 3.607, 2.802], [5.505, 0.649, 0.728], [11.029, 12.287, 3.903], [3.95, 13.416, 7.908], [4.503, 0.109, 4.302], [8.367, 10.216, 8.028], [7.433, 9.466, 11.576], [10.337, 0.272, 7.132], [8.239, 0.331, 8.218], [7.538, 12.262, 5.31], [4.675, 11.997, 11.285], [1.098, 5.817, 11.646], [12.262, 8.969, 3.633], [4.012, 3.157, 6.441], [12.363, 10.338, 9.265], [7.11, 2.33, 5.492], [1.02, 0.956, 5.896], [9.561, 0.346, 0.628], [6.118, 4.86, 13.054], [1.787, 8.295, 4.13], [4.113, 8.318, 12.428], [12.518, 3.41, 4.464], [9.546, 8.89, 4.226], [12.311, 6.914, 2.653]], "Si": [[4.4, 4.49, 0.811], [9.121, 9.593, 10.08], [4.646, 8.053, 0.968], [4.002, 0.226, 10.157], [2.992, 8.601, 5.999], [4.314, 1.498, 2.497], [9.462, 13.47, 5.071], [2.654, 1.589, 7.366], [9.509, 10.831, 2.984], [2.23, 0.204, 4.105]], "Te": [[3.602, 12.832, 13.46], [11.094, 5.487, 4.776], [11.38, 5.135, 13.25], [0.774, 10.937, 12.768], [6.52, 7.24, 10.215], [12.674, 7.999, 10.281], [6.661, 8.265, 7.645], [13.194, 12.782, 0.758], [10.048, 7.239, 9.986], [7.015, 7.364, 1.503], [8.885, 3.445, 10.711], [7.526, 4.652, 6.509], [2.195, 4.982, 5.908], [7.023, 8.186, 4.145], [1.38, 2.563, 9.336], [8.418, 11.786, 13.374], [9.107, 0.707, 10.587], [13.284, 3.551, 0.791]]}}, "structure_relaxed_by_dft": {"cubic_cell_side_angstrom": 13.641, "positions_angstrom": {"Ga": [[3.168, 10.133, 3.505], [2.057, 7.456, 13.169], [2.212, 6.433, 9.658], [4.507, 3.795, 11.287]], "Se": [[5.129, 9.764, 2.215], [11.734, 0.503, 12.732], [10.301, 10.337, 1.028], [2.106, 1.743, 2.325], [4.243, 10.359, 5.677], [4.328, 5.311, 9.409], [10.57, 11.174, 10.632], [1.775, 0.637, 10.96], [11.491, 4.029, 11.417], [0.461, 8.927, 0.556], [3.354, 6.336, 1.507], [2.953, 3.284, 13.044], [12.199, 2.563, 3.008], [7.595, 12.127, 2.961], [4.05, 6.75, 6.3], [5.366, 2.007, 9.985], [2.336, 8.845, 9.42], [0.658, 5.526, 7.944], [8.974, 1.856, 4.155], [1.573, 11.806, 2.89], [9.762, 4.498, 7.499], [1.154, 9.105, 7.394], [5.345, 3.537, 2.553], [5.404, 0.526, 0.52], [11.155, 12.46, 4.073], [3.626, 13.332, 7.871], [4.557, 0.15, 4.185], [8.662, 9.684, 8.003], [7.164, 9.638, 11.394], [10.337, 0.158, 7.372], [8.201, 0.564, 8.416], [7.667, 12.199, 5.373], [4.65, 12.101, 11.124], [0.986, 5.945, 11.671], [11.927, 8.808, 3.705], [3.629, 3.051, 6.269], [11.925, 10.213, 8.933], [7.103, 2.217, 5.554], [0.904, 0.415, 5.675], [9.804, 0.457, 0.446], [6.172, 4.8, 12.788], [1.644, 8.314, 3.996], [4.104, 8.557, 12.476], [12.681, 3.507, 5.158], [9.545, 9.268, 4.514], [11.997, 6.74, 2.767]], "Si": [[4.482, 4.42, 0.599], [9.084, 9.477, 10.265], [4.919, 7.997, 0.905], [3.852, 0.344, 10.065], [2.8, 8.66, 5.899], [4.384, 1.47, 2.295], [9.514, 13.555, 5.277], [2.288, 1.405, 7.219], [9.609, 11.099, 3.047], [2.295, 0.073, 3.878]], "Te": [[3.47, 12.513, 13.324], [11.176, 5.509, 5.536], [11.35, 5.446, 0.069], [0.643, 10.881, 12.539], [6.197, 7.342, 10.315], [12.689, 8.052, 10.168], [6.736, 8.061, 7.673], [13.563, 13.078, 0.46], [10.064, 7.236, 10.787], [7.336, 7.043, 1.026], [9.132, 3.524, 10.768], [7.436, 4.554, 6.563], [2.063, 5.084, 5.908], [7.995, 7.302, 3.648], [1.049, 2.395, 9.198], [8.613, 11.9, 13.519], [8.879, 0.758, 10.806], [13.332, 3.99, 1.237]]}}, "run_times": ["a learned potential's quench at 0.5 K/ps in LAMMPS, 4 melts to a run, 4 runs (400 to 401 atoms): 6,462 to 7,007 s each on 4 vCPUs (AMD EPYC).", "a learned potential's quench of 6 small cells in LAMMPS (78 atoms): 236 s on 4 vCPUs (AMD EPYC).", "r²SCAN-D3 relaxation, 6 runs (78 to 80 atoms): 177 to 716 s each on 16 vCPUs (AMD EPYC, Intel Xeon).", "r²SCAN-D3 single point, 6 runs (78 to 80 atoms): 9 to 51 s each on 16 vCPUs (AMD EPYC, Intel Xeon).", "HSE06 single point, 6 runs (78 to 80 atoms): 25 to 68 s each on 16 vCPUs (AMD EPYC, Intel Xeon)."]}